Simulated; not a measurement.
{"formula": "RaMgPH", "space_group": "P3m1", "property": "band gap", "method": {"name": "HSE06, without phonons or spin–orbit coupling, but for the values that name the coupling", "program": "dft", "known_error": "In our tests on 150 semiconductors to which it gave 1 to 4 eV, HSE06 missed the measured gap by 0.3 eV on average, and was up to about 1 eV too narrow in ionic ones."}, "notes": ["HSE06's band edges were sought on its k-mesh, at points where the ground state's bands lie at or near their edges, and where its own levels pointed to a narrower gap. So a place that symmetry doesn't fix is usually taken from those bands, and is only rough.", "The change that spin–orbit coupling makes to the gap is from HSE06 made self-consistent with it.", "Coordinates of k are in the reciprocal axes of the conventional cell.", "The remaining notes are on the crystal's structure and ground state.", "Nearly all the compounds of Ra from which the hull is built are copies of like elements' compounds, so a missing competing phase is likelier than usual."], "values": {"band_gap_eV": 2.66, "gap_type": "indirect", "valence_top_at": "A", "conduction_bottom_at": "near k = (0.44, 0, 0.21)", "least_direct_gap_eV": 3.01, "least_direct_gap_at": "near k = (0.42, 0, 0.21)", "band_gap_with_spin_orbit_eV": 2.65, "least_direct_gap_with_spin_orbit_eV": 2.92}, "structure": {"cell": {"a": 4.468, "c": 5.3}, "sites": [["Ra", "1a", 0, 0, 0], ["Mg", "1b", "1/3", "2/3", 0.471], ["P", "1c", "2/3", "1/3", 0.5482], ["H", "1b", "1/3", "2/3", 0.112]], "relaxed_in": "r²SCAN", "starting_structure": "a guess, made by putting other elements into another crystal's structure, with its cell estimated from like compounds, by learned potentials and a fit to DFT's volumes"}, "ground_state": {"method": "r²SCAN", "program": "dft", "energy_above_hull_meV_per_atom": 0, "band_gap_eV": 2.37, "band_gap_with_spin_orbit_eV": 2.35, "magnetic_order": "none"}, "run_times": {"this_property": ["HSE06 single point with band energies, 2 runs (4 atoms): 10 s (5×5×5 k-mesh, bands at 8 k-points) and 14 s (4×4×4 k-mesh, bands at 2 k-points) on 16 vCPUs.", "HSE06+SOC single point with band energies (4 atoms, 4×4×4 k-mesh, bands at 2 k-points): 2.9 min on 16 vCPUs (Intel Xeon).", "Together these used 53 vCPU-minutes."]}}